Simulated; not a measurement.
{"series": "Core-level shifts of the host's atoms around a guest on a site of O next to Sc on a site of Zr in monoclinic ZrO₂", "what_changes": "the guest and the charge, and with them at times the shape or the kind of site", "about": "These values are gathered from the members' own records, and the series may have further members that aren't given here. A pair of members is compared in the methods that have both. The methods disagree on it if two put it in opposite orders, each by more than any stated margin, and it's otherwise too close to tell if one is within that margin. Signs are counted likewise. A percentage is null where the mean size is within the margin. Agreement between methods doesn't show that they're right.", "quantities": [{"quantity": "the O 1s shift of any O that is bonded to H, or else of the defect's own O, or else of the one whose bonds it changes most, or if our count of bonds finds none, of the one within 5.5 Å that has the largest initial-state shift, against its own site in the perfect crystal (or, if it's on none, the mean of the sites), in eV", "methods_and_checks": ["Each is a ΔSCF shift in VASP, with a whole core hole, on r²SCAN's structure in a cell of 144 sites, and is positive for a higher binding energy. A small v is a vacancy. This method missed its lab check: r²SCAN's shifts of hosts' atoms were a mean 56% off those measured for the same bonds at surfaces, at interfaces and in films, mostly too large at charged defects and too small at neutral ones, and its shifts of guests were 89% off. That of Si–H in silicon had the wrong sign, and no metal's line was checked."], "members": [{"member": "Cl_O–Sc_Zr(+2)", "note": "The O is on or near a site of its own, 1.7 Å from the nearest part of the defect, and has 1 Cl at 1.73 Å, 2 Zr at 2.20 to 2.39 Å and 1 Sc at 2.34 Å. The empty site of O is of kind 2 of 2, which has 3 Zr at 2.05 to 2.16 Å in the perfect crystal.", "r²SCAN": 2.23, "HSE06": 2.42, "PBEsol": 2.07}, {"member": "Cl_O–Sc_Zr(0)", "note": "The O is on or near a site of its own, 2.2 Å from the nearest part of the defect, and has 3 Zr at 2.15 to 2.26 Å and 1 Sc at 2.20 Å. The site of O that holds Cl is of kind 2 of 2, which has 3 Zr at 2.05 to 2.16 Å in the perfect crystal. Another O's initial-state shift in r²SCAN is the other way, +0.25 eV against this one's -0.28.", "r²SCAN": -0.31, "HSE06": -0.33, "PBEsol": -0.3}, {"member": "F_O–Sc_Zr(0)", "note": "The O is on or near a site of its own, 2.2 Å from the nearest part of the defect, and has 3 Zr at 2.13 to 2.25 Å and 1 Sc at 2.18 Å. The site of O that holds F is of kind 2 of 2, which has 3 Zr at 2.05 to 2.16 Å in the perfect crystal. Another O's initial-state shift in r²SCAN is the other way, +0.18 eV against this one's -0.24.", "r²SCAN": -0.24, "HSE06": -0.26, "PBEsol": -0.23}], "agreement": {"margin": 0.1, "all methods": {"on_each_member's_sign": {"agree": 3, "disagree": 0}, "on_each_pair's_order": {"agree": 2, "disagree": 0, "too_close_to_tell": 1}}, "HSE06 against r²SCAN": {"on_each_member's_sign": {"agree": 3, "disagree": 0}, "on_each_pair's_order": {"agree": 2, "disagree": 0, "too_close_to_tell": 1}, "mean_difference": 0.05, "mean_absolute_difference_as_percent_of_the_mean_size": 8.3, "mean_absolute_difference_in_changes_between_members_as_percent_of_their_mean_size": 8.3}, "PBEsol against r²SCAN": {"on_each_member's_sign": {"agree": 3, "disagree": 0}, "on_each_pair's_order": {"agree": 2, "disagree": 0, "too_close_to_tell": 1}, "mean_difference": -0.0467, "mean_absolute_difference_as_percent_of_the_mean_size": 6.5, "mean_absolute_difference_in_changes_between_members_as_percent_of_their_mean_size": 6.7}}}]}